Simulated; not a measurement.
{"series": "Single impacts of Ar at 50 eV on Si(100)-(2×1), with one H on each dimer atom, at 75° from the normal", "what_changes": "the aim, and with it the azimuth", "about": "These values are gathered from the members' own records, and the series may have further members that aren't given here. A pair of members is compared in the methods that have both. The methods disagree on it if two put it in opposite orders, each by more than any stated margin, and it's otherwise too close to tell if one is within that margin. Signs are counted likewise. A percentage is null where the mean size is within the margin. Agreement between methods doesn't show that they're right.", "quantities": [{"quantity": "the share of its energy that the projectile takes away, in %", "methods_and_checks": ["Each value is from one trajectory of a neutral atom into a slab at rest, by Born–Oppenheimer dynamics in VASP in the functional that is named. It hasn't been checked against measurements. The periodic cells are small, which can change what leaves and the damage. Such cells were tested against much larger ones with Ar, on a learned potential. Where either cell lost an atom off its top, both lost as many in about 70%. The counts of broken bonds differed by 28% of their mean. Bonds are judged by distance."], "members": [{"member": "point 1 of an evenly scattered sequence", "note": "In r²SCAN: The Ar is reflected, and keeps 35.86 eV (71.7% of its energy). Nothing else leaves within 349 fs. Once relaxed, atoms of the slab that have moved by over 1 Å: 1 H (it began 1.4 Å above the host's top). The furthest move is 13.22 Å. Bonds between its remaining atoms that are broken: 1 Si–Si and 1 Si–H. New ones: 2 Si–H (1.57 to 1.58 Å).", "r²SCAN": 71.7}, {"member": "point 2 of an evenly scattered sequence", "note": "In r²SCAN: The Ar is reflected, and keeps 30.27 eV (60.5% of its energy). Nothing else leaves within 297 fs. Once relaxed, atoms of the slab that have moved by over 1 Å: 1 H (it began 1.4 Å above the host's top). The furthest move is 9.99 Å. Bonds between its remaining atoms that are broken: 1 Si–Si and 1 Si–H. New ones: 1 Si–H (1.51 Å). Its own record lists a doubt.", "r²SCAN": 60.5}]}, {"quantity": "the projectile's greatest depth beneath the host's highest atom, in Å", "methods_and_checks": ["Each value is from one trajectory of a neutral atom into a slab at rest, by Born–Oppenheimer dynamics in VASP in the functional that is named. It hasn't been checked against measurements."], "members": [{"member": "point 1 of an evenly scattered sequence", "r²SCAN": -1.79}, {"member": "point 2 of an evenly scattered sequence", "note": "Its own record lists a doubt.", "r²SCAN": -1.78}]}, {"quantity": "the greatest kinetic energy of any of the slab's atoms, in eV", "methods_and_checks": ["Each value is from one trajectory of a neutral atom into a slab at rest, by Born–Oppenheimer dynamics in VASP in the functional that is named. It hasn't been checked against measurements."], "members": [{"member": "point 1 of an evenly scattered sequence", "r²SCAN": 2.83}, {"member": "point 2 of an evenly scattered sequence", "note": "Its own record lists a doubt.", "r²SCAN": 2.85}]}, {"quantity": "the potential energy at the step with the greatest force on the projectile, in eV", "methods_and_checks": ["Single points in VASP on structures from one r²SCAN trajectory for each member, counted from the slab at rest and the projectile far away. All the methods share those structures, and what an impact leaves is partly chance, so their agreement doesn't make a jump between members a trend. No such energy has been checked against a measurement."], "members": [{"member": "point 1 of an evenly scattered sequence", "r²SCAN": 8.68, "r²SCAN+rVV10": 8.5, "PBEsol": 7.48, "RPBE": 8.83}, {"member": "point 2 of an evenly scattered sequence", "note": "Its own record lists a doubt.", "r²SCAN": 2.5, "r²SCAN+rVV10": 2.41, "PBEsol": 2.25, "RPBE": 2.65}], "agreement": {"margin": 0.2, "all methods": {"on_each_member's_sign": {"agree": 2, "disagree": 0}, "on_each_pair's_order": {"agree": 1, "disagree": 0}}, "r²SCAN+rVV10 against r²SCAN": {"on_each_member's_sign": {"agree": 2, "disagree": 0}, "on_each_pair's_order": {"agree": 1, "disagree": 0}, "mean_difference": -0.135, "mean_absolute_difference_as_percent_of_the_mean_size": 2.4, "mean_absolute_difference_in_changes_between_members_as_percent_of_their_mean_size": 1.5}, "PBEsol against r²SCAN": {"on_each_member's_sign": {"agree": 2, "disagree": 0}, "on_each_pair's_order": {"agree": 1, "disagree": 0}, "mean_difference": -0.725, "mean_absolute_difference_as_percent_of_the_mean_size": 13.0, "mean_absolute_difference_in_changes_between_members_as_percent_of_their_mean_size": 15.4}, "RPBE against r²SCAN": {"on_each_member's_sign": {"agree": 2, "disagree": 0}, "on_each_pair's_order": {"agree": 1, "disagree": 0}, "mean_difference": 0.15, "mean_absolute_difference_as_percent_of_the_mean_size": 2.7, "mean_absolute_difference_in_changes_between_members_as_percent_of_their_mean_size": 0.0}}}, {"quantity": "the lasting energy of the relaxed slab and of all that left it, in eV", "methods_and_checks": ["Single points in VASP on structures from one r²SCAN trajectory for each member, counted from the slab at rest and the projectile far away. All the methods share those structures, and what an impact leaves is partly chance, so their agreement doesn't make a jump between members a trend. No such energy has been checked against a measurement. The periodic cells are small, which can change what leaves and the damage. Such cells were tested against much larger ones with Ar, on a learned potential. Where either cell lost an atom off its top, both lost as many in about 70%. The counts of broken bonds differed by 28% of their mean. Bonds are judged by distance."], "members": [{"member": "point 1 of an evenly scattered sequence", "note": "One k-point couples the damage to its periodic images, so each method's value includes +0.01 eV, by which a shifted 2×2 mesh changes r²SCAN's on the same structures.", "r²SCAN": 2.81, "r²SCAN+rVV10": 2.8, "PBEsol": 2.54, "RPBE": 2.68}, {"member": "point 2 of an evenly scattered sequence", "note": "One k-point couples the damage to its periodic images, so each method's value includes +0.11 eV, by which a shifted 2×2 mesh changes r²SCAN's on the same structures. Its own record lists a doubt.", "r²SCAN": 2.51, "r²SCAN+rVV10": 2.49, "PBEsol": 2.5, "RPBE": 2.55}], "agreement": {"margin": 0.3, "all methods": {"on_each_member's_sign": {"agree": 2, "disagree": 0}, "on_each_pair's_order": {"agree": 0, "disagree": 0, "too_close_to_tell": 1}}, "r²SCAN+rVV10 against r²SCAN": {"on_each_member's_sign": {"agree": 2, "disagree": 0}, "on_each_pair's_order": {"agree": 0, "disagree": 0, "too_close_to_tell": 1}, "mean_difference": -0.015, "mean_absolute_difference_as_percent_of_the_mean_size": 0.6, "mean_absolute_difference_in_changes_between_members_as_percent_of_their_mean_size": 3.3}, "PBEsol against r²SCAN": {"on_each_member's_sign": {"agree": 2, "disagree": 0}, "on_each_pair's_order": {"agree": 0, "disagree": 0, "too_close_to_tell": 1}, "mean_difference": -0.14, "mean_absolute_difference_as_percent_of_the_mean_size": 5.3, "mean_absolute_difference_in_changes_between_members_as_percent_of_their_mean_size": 86.7}, "RPBE against r²SCAN": {"on_each_member's_sign": {"agree": 2, "disagree": 0}, "on_each_pair's_order": {"agree": 0, "disagree": 0, "too_close_to_tell": 1}, "mean_difference": -0.045, "mean_absolute_difference_as_percent_of_the_mean_size": 3.2, "mean_absolute_difference_in_changes_between_members_as_percent_of_their_mean_size": 56.7}}}]}